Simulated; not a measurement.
{"formula": "KHoSiS4", "space_group": "P2_1", "property": "orbital make-up of the electronic states", "method": {"name": "r²SCAN, with Löwdin's projections of the states", "program": "our DFT code", "known_error": "In our tests on 61 crystals, our DFT code and VASP agreed within 0.05 eV on a centre and 1 point on a share nine times in ten, but another choice of orbitals often changes a share by 10 to 60% of itself, and typically moves a centre by 0.1 eV, or by 0.3 for an early metal's d and 0.7 for a metal's p."}, "notes": ["Our DFT code projects the states on free atoms' orbitals, made orthogonal by Löwdin's method, and our own script averages over energy, so counts and shares are approximate.", "A shell's centre is the mean energy of the middle 80% of its filled states, over all its element's atoms, and its marks are the means around their 10% and 90% points. Its count includes its share of the bonds, so a formally empty shell has one too.", "Energies are from the valence-band top, and states are counted down to −17 eV. A shell may have gaps between its marks, so its centre is a mean and needn't be a level. Weight in a distant band can pull a mark far out, and the centre too.", "The shares of the highest filled and the lowest empty state are means over any states that are degenerate with them. Those within 0.3 eV can differ, since a flatter band nearby can outweigh that state.", "The rest of the states lies in shells that aren't named, such as most elements' outer s, or in no orbital, as between the atoms. Most metals' empty p shells aren't projected on, so their neighbours' counts and shares take in part of that weight.", "The d shell of Ho is wide enough to take in part of the neighbours' states, so its weight in the filled states can be too high.", "The remaining notes are on the crystal's structure and ground state.", "Ho is calculated as trivalent, with its 4f electrons held in the core, so their moment and levels are left out. Its PAW file is pslibrary's, regenerated with an added f projector that was set by agreement with VASP.", "The gap in r²SCAN is usually too narrow, but the 4f levels that are left out, above all Pr's and Tb's, can really lie inside a wide gap, and make the real one narrower still."], "values": {"filled_shells": {"K 3p": {"electrons_per_atom": 6.0, "centre_eV": -12.82, "lower_mark_eV": -12.9, "upper_mark_eV": -12.6}, "Ho 5d": {"electrons_per_atom": 1.7, "centre_eV": null, "lower_mark_eV": null, "upper_mark_eV": -0.7}, "Si 3p": {"electrons_per_atom": 2.2, "centre_eV": null, "lower_mark_eV": null, "upper_mark_eV": -2.7}, "S 3p": {"electrons_per_atom": 4.8, "centre_eV": -1.83, "lower_mark_eV": -4.4, "upper_mark_eV": -0.4}}, "shares_within_0.3_eV_of_the_valence_band_top_percent": {"S 3p": 95, "Ho 5d": 3, "the rest": 2}, "shares_within_0.3_eV_of_the_conduction_band_bottom_percent": {"Ho 5d": 64, "S 3p": 11, "Si 3p": 3, "the rest": 22}, "shares_of_the_highest_filled_state_percent": {"S 3p": 97, "Ho 5d": 2, "the rest": 2}, "shares_of_the_lowest_empty_state_percent": {"Ho 5d": 64, "S 3p": 12, "Si 3p": 3, "the rest": 20}}, "structure": {"cell": {"a": 6.375, "b": 6.6, "c": 8.584, "beta": 107.44}, "sites": [["K", "2a", 0.2323, 0, 0.4353], ["Ho", "2a", 0.2706, 0.0216, 0.9502], ["Si", "2a", 0.2779, 0.484, 0.1739], ["S", "2a", 0.0772, 0.4282, 0.9318], ["S", "2a", 0.08, 0.4851, 0.3298], ["S", "2a", 0.4761, 0.7492, 0.2], ["S", "2a", 0.48, 0.752, 0.78]], "relaxed_in": "r²SCAN", "starting_structure": "a guess, made by putting other elements into another crystal's structure, and relaxing or resizing it with learned potentials"}, "ground_state": {"method": "r²SCAN", "program": "our DFT code", "energy_above_hull_meV_per_atom": 0, "magnetic_order_without_4f_moments": "none"}, "notes_on_the_results": {"notes": ["Part of Ho 5d lies far down, among the s bands, which pull its lower mark down to −11.9 eV, and can pull its centre too, which comes out at −3.23 eV, so neither is given as a value.", "Part of Si 3p lies far down, among the s bands, which pull its lower mark down to −12.0 eV, and can pull its centre too, which comes out at −6.50 eV, so neither is given as a value.", "The highest energy at which K 3p holds most of the states is −12.69 eV, and the next band begins 0.50 eV above that."]}, "run_times": {"this_property": ["Our DFT code, r²SCAN single point with density of states (14 atoms, 48 k-points, 567-point k-mesh for the density of states): 71 s on 16 vCPUs (Intel Xeon)."]}}